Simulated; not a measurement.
{"formula": "Mg3Au3Ga8", "space_group": "Immm", "property": "orbital make-up of the electronic states", "method": {"name": "r²SCAN, with Löwdin's projections of the states", "program": "our DFT code", "known_error": "In our tests on 61 crystals, our DFT code and VASP agreed within 0.05 eV on a centre and 1 point on a share nine times in ten, but another choice of orbitals often changes a share by 10 to 60% of itself, and typically moves a centre by 0.1 eV, or by 0.3 for an early metal's d and 0.7 for a metal's p."}, "notes": ["Our DFT code projects the states on free atoms' orbitals, made orthogonal by Löwdin's method, and our own script averages over energy, so counts and shares are approximate.", "A shell's centre is the mean energy of the middle 80% of its filled states, over all its element's atoms, and its marks are the means around their 10% and 90% points. Its count includes its share of the bonds, so a formally empty shell has one too.", "Energies are from the Fermi level, and states are counted down to −12 eV, or −17 for Ga 4s and Ga 4p. A shell may have gaps between its marks, so its centre is a mean and needn't be a level. Weight in a distant band can pull a mark far out, and the centre too.", "Densities of states are of both spins, and are converged to about 5%, except beside narrow peaks and in dips. Those at the Fermi level are averaged over about 0.1 eV, so beside a steep edge they take in its tail.", "The rest of the states lies in shells that aren't named, such as most elements' outer s, or in no orbital, as between the atoms. Most metals' empty p shells aren't projected on, so their neighbours' counts and shares take in part of that weight.", "These states are calculated without spin–orbit coupling, which would split Au 5d."], "structure": {"cell": {"a": 4.121, "b": 10.175, "c": 12.034}, "sites": [["Mg", "2a", 0, 0, 0], ["Mg", "4i", 0, 0, 0.3243], ["Au", "2d", 0.5, 0, 0.5], ["Au", "4h", 0, 0.2028, 0.5], ["Ga", "8l", 0, 0.2818, 0.1423], ["Ga", "8l", 0, 0.3787, 0.3384]], "relaxed_in": "r²SCAN", "starting_structure": "a guess, made by putting other elements into a known structure and scaling its cell"}, "values": {"filled_shells": {"Au 5d": {"electrons_per_atom": 9.6, "centre_eV": -5.57, "lower_mark_eV": -7.0, "upper_mark_eV": -3.8}, "Ga 4s": {"electrons_per_atom": 1.1, "centre_eV": -6.9, "lower_mark_eV": -10.4, "upper_mark_eV": -2.0}, "Ga 4p": {"electrons_per_atom": 2.5, "centre_eV": -3.91, "lower_mark_eV": -8.6, "upper_mark_eV": -0.9}}, "states_at_the_fermi_level_per_eV_per_atom": 0.19, "mean_states_per_eV_per_atom_in_ranges_from_the_fermi_level": {"−1.5 to 0 eV": 0.3, "−0.3 to 0 eV": 0.21, "0 to 0.3 eV": 0.22, "0 to 1.5 eV": 0.3}, "shares_at_the_fermi_level_percent": {"Ga 4p": 55, "Ga 4s": 17, "Au 5d": 6, "the rest": 22}, "states_at_the_fermi_level_per_eV_per_atom_of_its_element": {"Au 5d": 0.057, "Ga 4s": 0.056, "Ga 4p": 0.18}}, "ground_state": {"method": "r²SCAN", "program": "our DFT code", "energy_above_hull_meV_per_atom": 99, "magnetic_order": "none"}, "notes_on_the_results": {"notes": ["Within 1.5 eV of the Fermi level the density of states, per eV and atom and averaged over about 0.1 eV, is highest (0.42) at −1.45 eV. Within 1.5 eV of the Fermi level it is lowest (0.19) at the Fermi level."]}, "run_times": {"this_property": ["Our DFT code, r²SCAN single point with density of states (14 atoms, 9×9×9 k-mesh, 17×17×17 k-mesh for the density of states): 94 s on 16 vCPUs (AMD EPYC)."]}}